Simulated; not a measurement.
{"material": "I-42d AgInS₂(101) on Fm-3m RbH(110)", "family": "junctions of semiconductors and insulators", "design": {"substrate": "RbH", "film": "AgInS2", "fit": 1}, "method": "One abrupt interface between two stoichiometric slabs in vacuum, at 0 K, with the film strained to the substrate. Indices are on the axes of each space group's standard setting. Each crystal was relaxed beforehand in r²SCAN+rVV10 in VASP. The learned potential PET-MAD ranked its faces and endings, and with D3 chose the arrangement, and but for magnetic metals and some other magnets set the film's thinning and inner displacements and each slab's far face, which DFT holds as they are. r²SCAN+rVV10 in our DFT code (PAW, 480 eV, dipole correction) relaxed up to 6 Å on each side of the interface, and the same atoms of each slab alone, for up to three pairs of endings. The values are those of the pair with the highest work of separation less the cost of its two cuts, which is the potential's less what the bare slabs gain in DFT. Band edges are those of the unstrained bulk crystals in HSE06, plus any spin–orbit shift from r²SCAN in VASP, lined up by the atoms' potentials in each slab's middle, and followed to the interface along any field there.", "check_against_measurements": {"summary": "The valence offsets were compared with published measurements on 103 pairs, whatever face was measured, and the conduction offsets on 40, many of them derived from measured gaps. They were 0.91 and 0.93 eV off (root mean square). Half of the valence offsets were within 0.38 eV, but 19 missed by over 1 eV, and the worst by 3.9 eV. Sorted afterwards, those with a face that is said to be made neutral by a partly filled plane, or with a warning of a field, did no better than predicting no change, and those with a gap of over 6 eV were about 1.2 eV off. The work and the dipole are unchecked. About a fifth of the library was added after this comparison: most of its magnets, ordered alloys and semimetals, every crystal of over 24 atoms, and those with Pr, Nd or a noble gas.", "properties": {"valence offset": {"bar": "missed, with a mean error in a change of 0.92 eV, against a bar of 0.35 and 1.76 for predicting no change", "least_change_taken_as_resolved": "0.95 eV"}, "conduction offset": {"bar": "missed, with a mean error in a change of 0.70 eV, against a bar of 0.35 and 1.42 for predicting no change", "least_change_taken_as_resolved": "0.95 eV"}}}, "known_limit": "Our DFT code often warns that a k-mesh, which is shifted off Γ, lacks the crystal's symmetry. For 107 bulk crystals with that warning, the HSE06 gaps were within 0.1 eV of VASP's. Its effect on the slabs is untested.", "warnings": ["Nothing tests how far the two crystals would react in time, or whether this interface could be grown. Other faces, endings or oxygen contents can give very different values."], "caution": "Some of these results are doubtful; see the notes after them.", "substrate": {"formula": "RbH", "space_group": "Fm-3m", "lattice_lengths_A": [5.961, 5.961, 5.961], "face": "(110)", "cells_in_the_ending": 1, "outer_planes_before_relaxing": "RbH, RbH at 2.1 Å", "on_the_relaxed_bare_face": "each element's outermost atom lies at a depth of 0.0 Å for Rb and 0.2 Å for H", "hse06_gap_eV": 3.9, "r2scan_rvv10_gap_without_spin_orbit_coupling_eV": 3.24, "spin_orbit_coupling_included": true, "bare_ionisation_energy_eV": 3.93, "bare_electron_affinity_eV": 0.02}, "film": {"formula": "AgInS2", "space_group": "I-42d", "lattice_lengths_A": [5.877, 5.877, 11.228], "face": "(101)", "cells_in_the_ending": 1, "outer_planes_before_relaxing": "Ag, S at 0.7 Å, Ag at 1.3 Å, S at 2.0 Å", "on_the_relaxed_bare_face": "each element's outermost atom lies at a depth of 0.0 Å for S, 0.6 Å for Ag and 2.1 Å for In", "note": "The lattice lengths are the unstrained crystal's, and the bare levels the strained film's.", "hse06_gap_eV": 1.45, "r2scan_rvv10_gap_without_spin_orbit_coupling_eV": 0.78, "spin_orbit_coupling_included": true, "bare_ionisation_energy_eV": 6.26, "bare_electron_affinity_eV": 4.81}, "fit": "2 cells of AgInS₂(101) on 3 of RbH(110), with [010] along [001], in 75.4 Å² and 134 atoms; the film is strained by +1.4% and −0.2% in the plane and −0.8% along its normal", "values": {"valence_offset_eV": -0.39, "conduction_offset_eV": -2.84, "work_of_separation_J_per_m2": 0.71, "shortest_distance_across_A": 1.71, "interface_dipole_eV": 1.95, "alignment": "staggered (type II), with the lower conduction edge in AgInS₂ and the higher valence edge in RbH"}, "standard_errors": {}, "definitions": {"valence_offset_eV": "The film's valence edge less the substrate's.", "conduction_offset_eV": "The film's conduction edge less the substrate's.", "work_of_separation_J_per_m2": "The energy to part the interface into two relaxed slabs, with the film still strained.", "shortest_distance_across_A": "The shortest distance between an atom of the substrate and one of the film.", "interface_dipole_eV": "How far joining raises the film's levels against the substrate's, from where a common vacuum level puts them."}, "search": ["the learned potential PET-MAD, with D3's dispersion, relaxed 32 placings of 2 pairs of endings, and has a work of separation of 0.77 J/m² for this one", "RbH ends, before relaxing and in one cell of its face, in RbH, RbH at 2.1 Å", "AgInS₂ ends, before relaxing and in one cell of its face, in Ag, S at 0.7 Å, Ag at 1.3 Å, S at 2.0 Å"], "other_endings": ["in the same DFT with AgInS₂ ending in S, In at 0.6 Å, S at 1.2 Å, In at 1.9 Å, which ranks 0.06 J/m² behind: valence offset −0.51 eV, conduction offset −2.96 eV, dipole +1.97 eV and work of separation 0.66 J/m², with a bare ionisation energy of 6.41 eV for AgInS₂ and In–H nearest across (its joined cell's furthest atom, of H, moved 1.19 Å)"], "bonding": "shortest distance across 1.71 Å (Ag–H, the film's atom first); contacts within 1.17 times their covalent radii and 0.7 Å of both atoms' shortest: Ag–H 2.7 per nm² at 1.71 Å, S–Rb 5.3 per nm² at 3.18–3.55 Å, Ag–Rb 4.0 per nm² at 3.50–3.87 Å", "structure": {"cell_A": [[0.0, 5.961, 0.0], [-12.644, 0.0, 0.0], [0.0, 0.0, 56.0]], "symbols": "Rb H Rb H Rb H Rb H Rb H Rb H Rb H Rb H Rb H Rb H Rb H Rb H Rb H Rb H Rb H Rb H Rb H Rb H Rb H Rb H Rb H Rb H Rb H Rb H Rb H Rb H Rb H S In S In S Ag S Ag S In S In S Ag S Ag S In S In S Ag S Ag S In S In S Ag S Ag S In S In S Ag S Ag S In S In S Ag S Ag S In S In S Ag S Ag S In S In S Ag S Ag S In S In S Ag S Ag S In S In S Ag S Ag", "substrate_atoms": 54, "positions_from_the_learned_potential_A": [[-8.43, 5.96, 6.5], [-8.43, 2.98, 6.67], [-6.31, 2.99, 8.59], [-6.33, 5.96, 8.48], [-8.45, 5.96, 10.67], [-8.43, 2.98, 10.75], [-6.32, 2.98, 12.79], [-6.32, 0.0, 12.79], [-8.43, 0.0, 14.9], [-8.43, 2.98, 14.9], [-6.32, 2.98, 17.0], [-6.32, 5.96, 17.0], [-8.49, 5.9, 19.03], [-8.57, 2.9, 19.02], [-6.31, 2.81, 20.76], [-6.43, 5.58, 20.95], [-8.07, 0.34, 23.03], [-8.02, 3.15, 22.94], [-4.22, 5.96, 6.5], [-4.21, 2.98, 6.67], [-2.1, 2.99, 8.59], [-2.11, 5.96, 8.48], [-4.23, 5.96, 10.67], [-4.22, 2.98, 10.75], [-2.11, 2.98, 12.79], [-2.11, 0.0, 12.79], [-4.21, 0.0, 14.9], [-4.21, 2.98, 14.9], [-2.11, 2.98, 17.0], [-2.11, 5.96, 17.0], [-4.1, 0.08, 19.32], [-4.15, 3.09, 18.87], [-1.93, 2.67, 21.49], [-1.84, 5.54, 21.38], [-4.33, 5.34, 23.11], [-4.3, 1.72, 21.91], [-0.0, 5.96, 6.5], [-12.64, 2.98, 6.67], [-10.53, 2.99, 8.59], [-10.54, 5.96, 8.48], [-0.02, 5.96, 10.67], [-0.0, 2.98, 10.75], [-10.54, 2.98, 12.79], [-10.54, 0.0, 12.79], [0.0, 0.0, 14.9], [0.0, 2.98, 14.9], [-10.54, 2.98, 17.0], [-10.54, 5.96, 17.0], [-12.63, 5.89, 19.14], [-12.58, 2.9, 19.2], [-10.46, 3.13, 21.35], [-10.46, 0.14, 21.22], [-12.48, 5.92, 23.39], [-12.3, 2.81, 23.63], [-6.91, 5.02, 49.5], [-11.44, 1.05, 48.3], [-9.31, 2.15, 48.58], [-7.51, 0.69, 47.8], [-5.5, 2.0, 47.02], [-9.76, 3.49, 46.49], [-8.04, 5.25, 45.78], [-6.15, 3.66, 45.18], [-10.5, 2.16, 44.44], [-8.62, 0.67, 43.83], [-6.69, 2.08, 43.2], [-11.08, 3.65, 42.55], [-9.21, 5.14, 41.95], [-7.25, 3.65, 41.27], [-11.67, 2.23, 40.61], [-9.75, 0.69, 39.96], [-7.78, 2.16, 39.27], [-5.9, 0.67, 38.67], [-10.29, 5.06, 38.03], [-8.37, 3.65, 37.39], [-6.49, 5.14, 36.78], [-10.85, 0.67, 36.11], [-8.95, 2.23, 35.45], [-7.03, 0.69, 34.79], [-11.38, 5.14, 34.11], [-9.5, 3.65, 33.5], [-7.57, 5.06, 32.87], [-5.65, 3.65, 32.22], [-10.09, 2.16, 31.62], [-8.13, 0.67, 30.94], [-6.23, 2.23, 30.28], [-10.79, 3.5, 29.58], [-8.8, 5.09, 29.06], [-6.97, 3.6, 28.38], [-11.31, 2.1, 27.55], [-9.45, 0.48, 27.11], [-7.54, 2.03, 26.53], [-11.71, 3.01, 25.22], [-10.05, 5.13, 25.19], [-8.45, 3.34, 24.59], [-0.59, 2.04, 49.5], [-5.12, 4.03, 48.3], [-2.99, 5.13, 48.58], [-1.19, 3.67, 47.8], [-11.83, 4.98, 47.02], [-3.44, 0.51, 46.49], [-1.72, 2.27, 45.78], [-12.47, 0.68, 45.18], [-4.18, 5.14, 44.44], [-2.3, 3.65, 43.83], [-0.36, 5.06, 43.2], [-4.76, 0.67, 42.55], [-2.88, 2.16, 41.95], [-0.93, 0.67, 41.27], [-5.34, 5.21, 40.61], [-3.42, 3.67, 39.96], [-1.46, 5.14, 39.27], [-12.22, 3.65, 38.67], [-3.97, 2.08, 38.03], [-2.04, 0.67, 37.39], [-0.17, 2.16, 36.78], [-4.53, 3.65, 36.11], [-2.62, 5.21, 35.45], [-0.7, 3.67, 34.79], [-5.06, 2.16, 34.11], [-3.18, 0.67, 33.5], [-1.25, 2.08, 32.87], [-11.97, 0.67, 32.22], [-3.77, 5.14, 31.62], [-1.81, 3.65, 30.94], [-12.55, 5.21, 30.28], [-4.46, 0.55, 29.55], [-2.45, 2.11, 29.0], [-0.51, 0.68, 28.39], [-5.01, 4.97, 27.61], [-3.0, 3.59, 27.09], [-0.98, 4.97, 26.55], [-5.19, 1.13, 26.36], [-3.66, 2.51, 24.94], [-2.25, 0.79, 25.69]], "relaxed_positions_A": [[-8.43, 5.96, 6.5], [-8.43, 2.98, 6.67], [-6.31, 2.99, 8.59], [-6.33, 5.96, 8.48], [-8.45, 5.96, 10.67], [-8.43, 2.98, 10.75], [-6.32, 2.98, 12.79], [-6.32, 0.0, 12.79], [-8.43, 0.0, 14.9], [-8.43, 2.98, 14.9], [-6.32, 2.98, 17.0], [-6.32, 5.96, 17.0], [-8.48, 5.89, 18.99], [-8.56, 2.9, 19.03], [-6.32, 2.78, 20.74], [-6.38, 5.61, 20.92], [-8.09, 0.29, 23.0], [-8.05, 3.13, 22.95], [-4.22, 5.96, 6.5], [-4.21, 2.98, 6.67], [-2.1, 2.99, 8.59], [-2.11, 5.96, 8.48], [-4.23, 5.96, 10.67], [-4.22, 2.98, 10.75], [-2.11, 2.98, 12.79], [-2.11, 0.0, 12.79], [-4.21, 0.0, 14.9], [-4.21, 2.98, 14.9], [-2.11, 2.98, 17.0], [-2.11, 5.96, 17.0], [-4.1, 0.04, 19.24], [-4.11, 3.02, 18.97], [-1.97, 2.66, 21.41], [-1.9, 5.58, 21.38], [-4.34, 5.26, 23.05], [-4.38, 1.89, 22.2], [-0.0, 5.96, 6.5], [-12.64, 2.98, 6.67], [-10.53, 2.99, 8.59], [-10.54, 5.96, 8.48], [-0.02, 5.96, 10.67], [-0.0, 2.98, 10.75], [-10.54, 2.98, 12.79], [-10.54, 0.0, 12.79], [0.0, 0.0, 14.9], [0.0, 2.98, 14.9], [-10.54, 2.98, 17.0], [-10.54, 5.96, 17.0], [-12.63, 5.88, 19.11], [-12.59, 2.9, 19.22], [-10.47, 3.07, 21.28], [-10.46, 0.09, 21.22], [-12.46, 5.88, 23.36], [-12.32, 2.81, 23.68], [-6.92, 5.04, 49.56], [-11.45, 1.07, 48.36], [-9.32, 2.17, 48.64], [-7.52, 0.71, 47.86], [-5.51, 2.02, 47.08], [-9.77, 3.51, 46.56], [-8.05, 5.27, 45.85], [-6.16, 3.68, 45.25], [-10.51, 2.18, 44.5], [-8.63, 0.69, 43.9], [-6.7, 2.1, 43.26], [-11.09, 3.67, 42.62], [-9.22, 5.17, 42.01], [-7.26, 3.67, 41.34], [-11.68, 2.25, 40.68], [-9.76, 0.71, 40.02], [-7.79, 2.18, 39.34], [-5.91, 0.69, 38.73], [-10.3, 5.08, 38.1], [-8.38, 3.67, 37.45], [-6.5, 5.17, 36.85], [-10.86, 0.69, 36.17], [-8.96, 2.25, 35.51], [-7.04, 0.71, 34.86], [-11.39, 5.16, 34.17], [-9.51, 3.67, 33.57], [-7.58, 5.08, 32.93], [-5.66, 3.67, 32.29], [-10.1, 2.19, 31.68], [-8.14, 0.69, 31.01], [-6.24, 2.25, 30.35], [-10.76, 3.55, 29.62], [-8.79, 5.12, 29.12], [-6.98, 3.63, 28.42], [-11.31, 2.12, 27.62], [-9.44, 0.5, 27.15], [-7.53, 2.05, 26.59], [-11.74, 3.01, 25.28], [-10.05, 5.11, 25.27], [-8.45, 3.33, 24.6], [-0.6, 2.06, 49.56], [-5.13, 4.05, 48.36], [-3.0, 5.15, 48.64], [-1.2, 3.69, 47.86], [-11.84, 5.0, 47.08], [-3.45, 0.53, 46.56], [-1.73, 2.29, 45.85], [-12.48, 0.7, 45.25], [-4.19, 5.16, 44.5], [-2.31, 3.67, 43.9], [-0.37, 5.08, 43.26], [-4.77, 0.69, 42.62], [-2.89, 2.19, 42.01], [-0.94, 0.69, 41.34], [-5.35, 5.23, 40.68], [-3.43, 3.69, 40.02], [-1.47, 5.16, 39.34], [-12.23, 3.67, 38.73], [-3.98, 2.1, 38.1], [-2.05, 0.69, 37.45], [-0.18, 2.19, 36.85], [-4.54, 3.67, 36.17], [-2.63, 5.23, 35.51], [-0.71, 3.69, 34.86], [-5.07, 2.18, 34.17], [-3.19, 0.69, 33.57], [-1.26, 2.1, 32.93], [-11.98, 0.69, 32.29], [-3.78, 5.17, 31.68], [-1.82, 3.67, 31.01], [-12.56, 5.23, 30.35], [-4.41, 0.62, 29.62], [-2.42, 2.14, 29.06], [-0.5, 0.69, 28.43], [-5.0, 5.0, 27.73], [-3.01, 3.6, 27.13], [-1.0, 5.0, 26.59], [-5.18, 1.09, 26.38], [-3.7, 2.55, 25.0], [-2.29, 0.8, 25.68]], "largest_force_eV_per_A": 0.049}, "notes_on_the_results": {"warnings": ["The joined cell has rearranged, moving an atom of H in RbH by 1.6 Å and an atom of Ag in AgInS₂ by 1.4 Å, and another search could end elsewhere."]}, "run_times": ["structure search with the learned potential PET-MAD and D3 (134 atoms): 277 s on 16 vCPUs (AMD EPYC).", "r²SCAN+rVV10 potentials and edges of a bulk crystal in our DFT code, 2 runs (2 to 8 atoms): 5 to 7 s each on 16 vCPUs (AMD EPYC).", "HSE06 band edges of a bulk crystal in our DFT code, 2 runs (2 to 8 atoms): 5 to 20 s each on 16 vCPUs (AMD EPYC).", "r²SCAN+rVV10 relaxation of a slab in our DFT code, 5 runs (54 to 134 atoms): 29 to 734 s each on 16 vCPUs (AMD EPYC, Intel Xeon).", "r²SCAN+rVV10 single point of a slab in our DFT code, 5 runs (54 to 134 atoms): 23 to 203 s each on 16 vCPUs (Intel Xeon)."]}